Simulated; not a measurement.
{"property": "how strain changes a point defect's energies", "host": "wurtzite GaN", "formula": "GaN", "defect": "Mg on a site of Ga paired with Mn on a site of Ga", "symbol": "Mg_Ga–Mn_Ga", "method": "Plane-wave PAW DFT, in a supercell of 300 sites with one k-point at Γ, Gaussian smearing of 0.01 eV and no symmetry, at 0 K and without vibrations, dispersion or spin–orbit coupling. Each charge starts from its own lowest site, structure and spin, which a search of many sites, rebonded shapes and random moves had found in r²SCAN and HSE06, without strain and with an older build. HSE06 relaxed the atoms to 0.005 eV/Å without strain, and to 0.01 at each strain of the series. DD-r²SCAN and r²SCAN each moved the atoms again, without strain. Each method has its own lattice and elastic constants, and its cutoff's middle is 510 eV in HSE06, 570 eV in DD-r²SCAN and 570 eV in r²SCAN. DD-r²SCAN is a dielectric-dependent global hybrid on r²SCAN, whose 18.4% of exact exchange is the inverse of r²SCAN's optical permittivity. G₀W₀ gives only the slope of the host's gap, on r²SCAN's orbitals and lattice and among 6×6×2 k-points, and warned that its gap or screening isn't converged. Each relaxed cell was searched for lower electronic states, with an open shell's net spin held. A strained one starts from the unstrained structure and magnetic order, so another form may come lower under strain. Dipoles come from the stress less the perfect supercell's, averaged over the defect's own symmetry. Charged formation energies have Kumagai and Oba's correction, with r²SCAN's static permittivity and its slope in the strain. Their dipoles take the band edge's own slope, in place of the program's estimated offset.", "known_error": "Against measurements, and as a share of their mean size, HSE06 missed the volumes of 12 dopants in Si, Ge, GaAs and diamond by 20% on average, the pressure shifts of 16 levels in Si, Ge, GaAs and InP by 19%, and the traceless dipoles of 6 defects in Si and diamond by 26%, with every clear sign right. Most of those levels' shifts are largely the band's own. No other host was checked, and so no oxide or nitride.", "definitions": "Strain and stress are positive in tension. The conventional cell's a lies along x and its b in the plane of x and y, and tensors are listed as xx, yy, zz, yz, xz and xy. The elastic dipole is minus the formation energy's slope in the strain, with the atoms' chemical potentials fixed. The relaxation volume is that energy's slope in the pressure, where 1 Å³ is 6.24 meV/GPa. It's the crystal's change of volume at a fixed number of sites. An atom's listed neighbours are only its nearest, and may leave out bonds that are over about a tenth longer. A charged defect's values depend on where its electrons go, and have the Fermi level tied to the valence band's top unless they name the conduction band. Where a strain splits either edge, dipoles and slopes take its mean, while the series takes the highest valence state and the lowest conduction one. Under biaxial strain the crystal is a film on the named plane with a free face, and under uniaxial stress a bar along the named direction with free sides, both by linear elasticity. Slopes are for the printed orientation under each equivalent plane or direction. The series takes at each sign the one that lowers the energy most, as if the defect could turn. Each charge is oriented and turned by itself, so the difference of two charges' printed slopes needn't be a level's. The values hold only for the printed form and its copies under the host's symmetry. Any form on an unlike site or along an unlike bond (basal instead of along c, or the reverse) wasn't strained, though it can lie close in energy and have slopes of the other sign.", "notes": ["By the search it can also take the charge -2, at which it wasn't strained."], "host_crystal": {"space_group": "P6_3mc", "a_b_c_Å": {"HSE06": [3.185, 3.185, 5.178], "DD-r²SCAN": [3.171, 3.171, 5.157], "r²SCAN": [3.184, 3.184, 5.184]}, "volume_per_atom_Å3": {"HSE06": 11.37, "DD-r²SCAN": 11.23, "r²SCAN": 11.38}, "bulk_modulus_GPa": {"HSE06": 199, "DD-r²SCAN": 209, "r²SCAN": 196}, "elastic_constants_in_HSE06_GPa": {"C11": 368, "C12": 134, "C13": 96, "C33": 402, "C44": 101, "C66": 117}, "band_gap_eV": {"HSE06": 3.22, "DD-r²SCAN": 3.81, "r²SCAN": 2.37}, "gap_under_pressure_meV_per_GPa": {"HSE06": 38.6, "DD-r²SCAN": 37.6, "r²SCAN": 35.7, "G₀W₀": 46.2}, "dipole_to_add_per_unit_charge_for_the_conduction_band_in_HSE06_eV": [5.9, 5.9, 11.2, 0.0, 0.0, 0.0]}, "states": [{"charge": 1, "net_spin_μB": 2, "structure_in_HSE06": {"point_group_within_0.04_Å": "m", "in_words": "One Mg has 4 N at 2.02 to 2.15 Å, and lies on a site of Ga, which in the perfect crystal has 4 neighbours at a mean 1.95 Å. One Mn has 4 N at 1.75 to 1.82 Å, and lies on a site of Ga, which in the perfect crystal has 4 neighbours at a mean 1.95 Å. The largest moments, in μB, are 2.06 on Mn.", "nearest_atoms_Å": ["Mg 0.00 -0.94 1.29", "Mn 0.00 0.94 -1.29", "N 0.00 1.04 0.46", "N 0.00 -0.78 -1.86", "N 1.49 1.80 -1.89", "N -1.49 1.80 -1.89", "N 1.67 -1.87 0.65", "N -1.67 -1.87 0.65", "N 0.00 -0.90 3.32"]}, "Bader_charges_and_volumes_in_HSE06": "Mg +1.69 e and 5.1 Å³; Mn +1.69 e and 8.2 Å³; the perfect host's Ga +1.69 e and 9.1 Å³; the perfect host's N -1.69 e and 13.7 Å³", "elastic_dipole_eV": {"HSE06": [3.1, 3.1, -1.1, -0.5, 0.0, 0.0], "DD-r²SCAN": [3.5, 3.6, -0.9, -0.6, 0.0, 0.0], "r²SCAN": [3.6, 3.5, -0.8, -0.5, 0.0, 0.0]}, "relaxation_volume_Å3": {"HSE06": 1.3, "DD-r²SCAN": 1.6, "r²SCAN": 1.7}, "relaxation_volume_with_the_Fermi_level_at_the_conduction_band_Å3": {"HSE06": 7.5, "DD-r²SCAN": 7.6, "r²SCAN": 7.4}, "slopes_of_the_formation_energy": {"meV_per_%_of_biaxial_strain": {"(0 0 1)": {"HSE06": -67, "DD-r²SCAN": -76, "r²SCAN": -75}}, "meV_per_%_of_strain_under_uniaxial_stress": {"[1 0 0], [1 1 0], [0 1 0]": {"HSE06": -23, "DD-r²SCAN": -25, "r²SCAN": -25}}}}, {"charge": 0, "net_spin_μB": 3, "structure_in_HSE06": {"point_group_within_0.04_Å": "m", "in_words": "One Mg has 4 N at 2.02 to 2.12 Å, and lies on a site of Ga, which in the perfect crystal has 4 neighbours at a mean 1.95 Å. One Mn has 4 N at 1.81 to 1.93 Å, and lies on a site of Ga, which in the perfect crystal has 4 neighbours at a mean 1.95 Å. The largest moments, in μB, are 2.92 on Mn.", "nearest_atoms_Å": ["Mg -0.81 0.47 1.28", "Mn 0.81 -0.47 -1.28", "N 0.91 -0.52 0.52", "N -0.73 0.42 -1.87", "N 2.37 0.50 -1.88", "N 0.76 -2.30 -1.88", "N -2.46 -0.51 0.66", "N -0.79 2.39 0.66", "N -0.79 0.46 3.33"]}, "Bader_charges_and_volumes_in_HSE06": "Mg +1.69 e and 5.1 Å³; Mn +1.65 e and 8.8 Å³", "elastic_dipole_eV": {"HSE06": [2.9, 5.8, -0.8, 0.1, -0.1, 2.5], "DD-r²SCAN": [3.4, 6.4, -0.6, 0.1, -0.1, 2.6], "r²SCAN": [2.9, 5.7, -0.7, 0.0, 0.0, 2.4]}, "relaxation_volume_Å3": {"HSE06": 2.1, "DD-r²SCAN": 2.4, "r²SCAN": 2.1}, "slopes_of_the_formation_energy": {"meV_per_%_of_biaxial_strain": {"(0 0 1)": {"HSE06": -91, "DD-r²SCAN": -101, "r²SCAN": -90}}, "meV_per_%_of_strain_under_uniaxial_stress": {"[1 0 0], [0 1 0]": {"HSE06": -12, "DD-r²SCAN": -14, "r²SCAN": -12}, "[1 1 0]": {"HSE06": -69, "DD-r²SCAN": -73, "r²SCAN": -68}}}}, {"charge": -1, "net_spin_μB": 4, "structure_in_HSE06": {"point_group_within_0.04_Å": "m", "in_words": "One Mg has 4 N at 2.03 to 2.09 Å, and lies on a site of Ga, which in the perfect crystal has 4 neighbours at a mean 1.95 Å. One Mn has 4 N at 1.88 to 2.02 Å, and lies on a site of Ga, which in the perfect crystal has 4 neighbours at a mean 1.95 Å. The largest moments, in μB, are 3.66 on Mn.", "nearest_atoms_Å": ["Mg -0.79 0.46 1.27", "Mn 0.79 -0.46 -1.27", "N 0.93 -0.54 0.61", "N 2.42 0.51 -1.89", "N 0.76 -2.35 -1.89", "N -0.86 0.49 -1.94", "N -2.47 -0.50 0.64", "N -0.80 2.39 0.64", "N -0.79 0.46 3.32"]}, "Bader_charges_and_volumes_in_HSE06": "Mg +1.69 e and 5.1 Å³; Mn +1.55 e and 9.7 Å³", "elastic_dipole_eV": {"HSE06": [5.9, 7.0, 3.9, -1.0, 1.8, 1.0], "DD-r²SCAN": [6.7, 7.6, 4.0, -1.0, 1.7, 0.9], "r²SCAN": [4.7, 6.1, 4.4, -1.2, 2.1, 1.3]}, "relaxation_volume_Å3": {"HSE06": 4.5, "DD-r²SCAN": 4.7, "r²SCAN": 4.1}, "relaxation_volume_with_the_Fermi_level_at_the_conduction_band_Å3": {"HSE06": -1.7, "DD-r²SCAN": -1.4, "r²SCAN": -1.6}, "slopes_of_the_formation_energy": {"meV_per_%_of_biaxial_strain": {"(0 0 1)": {"HSE06": -110, "DD-r²SCAN": -124, "r²SCAN": -87}}, "meV_per_%_of_strain_under_uniaxial_stress": {"[1 0 0], [0 1 0]": {"HSE06": -30, "DD-r²SCAN": -35, "r²SCAN": -20}, "[1 1 0]": {"HSE06": -52, "DD-r²SCAN": -55, "r²SCAN": -49}}}}], "levels": [{"transition": "(+1/0)", "above_the_valence_band_eV": {"HSE06": 0.88, "DD-r²SCAN": 1.04, "r²SCAN": 0.82}, "growth_of_its_distance_from_the_valence_band_meV_per_GPa": {"HSE06": 5, "DD-r²SCAN": 5, "r²SCAN": 3}, "growth_of_its_distance_from_the_conduction_band_meV_per_GPa": {"HSE06": 34, "DD-r²SCAN": 33, "r²SCAN": 33}}, {"transition": "(0/-1)", "above_the_valence_band_eV": {"HSE06": 1.35, "DD-r²SCAN": 1.53, "r²SCAN": 1.26}, "growth_of_its_distance_from_the_valence_band_meV_per_GPa": {"HSE06": 15, "DD-r²SCAN": 14, "r²SCAN": 12}, "growth_of_its_distance_from_the_conduction_band_meV_per_GPa": {"HSE06": 24, "DD-r²SCAN": 23, "r²SCAN": 23}}], "agreement_of_the_methods": "Each of the defect's volumes and slopes has 3 methods. Of the 17 that aren't close to zero, they agree on every sign, and their range is a median 11% of the largest size. They agree on the order of the charges' volumes.", "series_in_HSE06": {"hydrostatic_pressure": {"volume_change_%": [-1.5, 0.0, 1.5], "pressure_GPa": [3.09, 0.0, -2.88], "band_gap_eV": [3.341, 3.225, 3.11], "charge_+1": {"change_in_formation_energy_meV": [23, 0, -26], "the_same_at_the_conduction_band_meV": [139, 0, -141], "mean_distance_from_Mg_to_its_4_nearest_N_Å": [2.039, 2.053, 2.066], "mean_distance_from_Mn_to_its_4_nearest_N_Å": [1.795, 1.802, 1.809]}, "charge_0": {"change_in_formation_energy_meV": [38, 0, -41], "mean_distance_from_Mg_to_its_4_nearest_N_Å": [2.038, 2.052, 2.065], "mean_distance_from_Mn_to_its_4_nearest_N_Å": [1.877, 1.886, 1.895]}, "charge_-1": {"change_in_formation_energy_meV": [82, 0, -85], "mean_distance_from_Mg_to_its_4_nearest_N_Å": [2.039, 2.052, 2.065], "mean_distance_from_Mn_to_its_4_nearest_N_Å": [1.962, 1.972, 1.983]}, "(+1/0)_above_the_valence_band_eV": [0.893, 0.878, 0.863], "(0/-1)_above_the_valence_band_eV": [1.391, 1.347, 1.304]}, "biaxial_strain_on_(0 0 1)": {"strain_%": [-2.0, -1.0, 0.0, 1.0, 2.0], "stress_GPa": [-9.77, -4.71, 0.0, 4.37, 8.4], "volume_change_per_unit_strain": 1.52, "band_gap_eV": [3.321, 3.282, 3.225, 3.094, 2.944], "rise_of_the_valence_top_beyond_its_mean_slope_meV": [15, 4, 0, 62, 137], "charge_+1": {"change_in_formation_energy_meV": [116, 63, 0, -13, -27], "the_same_at_the_conduction_band_meV": [212, 120, 0, -144, -308], "mean_distance_from_Mg_to_its_4_nearest_N_Å": [2.025, 2.039, 2.053, 2.067, 2.082], "mean_distance_from_Mn_to_its_4_nearest_N_Å": [1.786, 1.794, 1.802, 1.81, 1.818]}, "charge_0": {"change_in_formation_energy_meV": [160, 86, 0, -96, -203], "mean_distance_from_Mg_to_its_4_nearest_N_Å": [2.024, 2.037, 2.052, 2.067, 2.082], "mean_distance_from_Mn_to_its_4_nearest_N_Å": [1.866, 1.876, 1.886, 1.897, 1.908]}, "charge_-1": {"change_in_formation_energy_meV": [135, 88, 0, -185, -399], "mean_distance_from_Mg_to_its_4_nearest_N_Å": [2.023, 2.038, 2.052, 2.066, 2.08], "mean_distance_from_Mn_to_its_4_nearest_N_Å": [1.948, 1.959, 1.972, 1.986, 1.999]}, "(+1/0)_above_the_valence_band_eV": [0.921, 0.901, 0.878, 0.794, 0.703], "(0/-1)_above_the_valence_band_eV": [1.322, 1.35, 1.347, 1.259, 1.151]}, "uniaxial_stress_along_[1 0 0]_unless_another_is_named": {"strain_%": [-1.0, 0.0, 1.0], "stress_GPa": [-3.15, 0.0, 3.02], "volume_change_per_unit_strain": 0.52, "band_gap_eV": [3.206, 3.225, 3.166], "rise_of_the_valence_top_beyond_its_mean_slope_meV": [39, 0, 36], "charge_+1": {"change_in_formation_energy_meV": [58, 0, 10], "the_same_at_the_conduction_band_meV": [39, 0, -49], "mean_distance_from_Mg_to_its_4_nearest_N_Å": [2.048, 2.053, 2.057], "mean_distance_from_Mn_to_its_4_nearest_N_Å": [1.799, 1.802, 1.805]}, "charge_0": {"direction": ["[1 0 0]", null, "[1 1 0]"], "change_in_formation_energy_meV": [-1, 0, -71], "mean_distance_from_Mg_to_its_4_nearest_N_Å": [2.047, 2.052, 2.056], "mean_distance_from_Mn_to_its_4_nearest_N_Å": [1.882, 1.886, 1.889]}, "charge_-1": {"direction": ["[1 0 0]", null, "[1 1 0]"], "change_in_formation_energy_meV": [-15, 0, -90], "mean_distance_from_Mg_to_its_4_nearest_N_Å": [2.048, 2.052, 2.057], "mean_distance_from_Mn_to_its_4_nearest_N_Å": [1.967, 1.972, 1.976]}, "(+1/0)_above_the_valence_band_eV": [0.819, 0.878, 0.797], "(0/-1)_above_the_valence_band_eV": [1.333, 1.347, 1.328]}}, "run_times": ["HSE06 relaxation and search for lower states of the perfect supercell, in the DFT code (300 atoms): 44 s on one H100.", "HSE06 relaxation and search for lower states, in the DFT code, 3 runs (300 atoms): 55 to 73 s each on one H100.", "HSE06 relaxations and searches for lower states under strain of the perfect supercell, in the DFT code, 4 runs (300 atoms): 83 to 145 s each on one H200.", "HSE06 relaxations and searches for lower states under strain, in the DFT code, 3 runs (300 atoms): 408 to 465 s each on one H100.", "DD-r²SCAN relaxation and search for lower states of the perfect supercell, in the DFT code (300 atoms): 58 s on one H200.", "DD-r²SCAN relaxation and search for lower states, in the DFT code, 3 runs (300 atoms): 73 to 97 s each on one H100.", "r²SCAN relaxation and search for lower states of the perfect supercell, in the DFT code (300 atoms): 103 s on 32 vCPUs (AMD EPYC).", "r²SCAN relaxation and search for lower states, in the DFT code, 3 runs (300 atoms): 242 to 303 s each on 32 vCPUs (AMD EPYC 9755)."]}